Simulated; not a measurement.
{"formula": "NaRaSc(BO3)2", "space_group": "R-3", "property": "Bader charges", "method": {"name": "r²SCAN, with Bader's analysis of the density", "program": "our DFT code", "known_error": "In our tests on over 100 crystals, our DFT code's and VASP's mean charges of an element differed by 0.01 e in the median, and by about 0.3 e at most, in perchlorates, where our DFT code's match a calculation with all the electrons."}, "notes": ["A Bader charge is not an oxidation state: in a salt it's usually smaller, and in an alloy it also counts how the atoms share the space.", "Our own script averages the atoms' charges, and gives any maximum of the density on a bond between two like atoms of a non-metal or metalloid to those atoms.", "The values leave out spin–orbit coupling.", "The remaining notes are on the crystal's structure and ground state.", "Nearly all the compounds of Ra from which the hull is built are copies of like elements' compounds, so a missing competing phase is likelier than usual.", "The gap in r²SCAN is typically 20 to 30% too narrow, by our tests."], "values": {"mean_charges_e": {"Na": 0.89, "Ra": 1.67, "Sc": 2.16, "B": 2.4, "O": -1.59}, "mean_basin_volumes_Å3": {"Na": 9.4, "Ra": 27.4, "Sc": 8.3, "B": 1.6, "O": 16.0}}, "structure": {"cell": {"a": 5.265, "c": 36.039}, "sites": [["Na", "6c", 0, 0, 0.1282], ["Ra", "6c", 0, 0, 0.3976], ["Sc", "3a", 0, 0, 0], ["Sc", "3b", 0, 0, 0.5], ["B", "6c", 0, 0, 0.2024], ["B", "6c", 0, 0, 0.2991], ["O", "18f", 0.0322, 0.5164, 0.3684], ["O", "18f", 0.0353, 0.4692, 0.8684]], "relaxed_in": "r²SCAN", "starting_structure": "a guess, made by putting other elements into another crystal's structure, with its cell estimated from like compounds, by learned potentials and a fit to DFT's volumes"}, "ground_state": {"method": "r²SCAN", "program": "our DFT code", "energy_above_hull_meV_per_atom": 0, "magnetic_order": "none"}, "run_times": {"this_property": ["Our DFT code, r²SCAN single point with Bader charges (22 atoms, 144 k-points): 13 s on 16 vCPUs (Intel Xeon)."]}}